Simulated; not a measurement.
{"series": "Adsorption of the hydrides of group 15 on amorphous Si₃N₄ with 4.3 NH₂ and 4.3 NH per nm²", "what_changes": "the element", "about": "These values are gathered from the members' own records, and the series may have further members that aren't given here. A pair of members is compared in the methods that have both. The methods disagree on it if two put it in opposite orders, each by more than any stated margin, and it's otherwise too close to tell if one is within that margin. Signs are counted likewise. A percentage is null where the mean size is within the margin. Agreement between methods doesn't show that they're right.", "quantities": [{"quantity": "adsorption energy, in eV", "methods_and_checks": ["Plane-wave PAW DFT, with one adsorbate in a periodic slab's cell. A learned potential proposed the poses, r²SCAN+rVV10 relaxed the best, and the other functionals took its lowest structure, which they relaxed again on metals and left as it was elsewhere, so another form may be lower in them. Each value is for the lowest structure found in which the adsorbate stays whole, counted from the clean slab and the free adsorbate, and is negative for binding. A member that reacted in every start, or in effect in its lowest structure, is missing. Reactions weren't searched for and no barrier was calculated, so a member with no remark on a lower product may be only metastable too. Members can also differ in their cell, as each one's coverage shows, and unlike surfaces in their slab's thickness and in how fully they're ended."], "members": [{"member": "NH3", "note": "0.9 per nm²; N bonded to the surface's Si at 2.05 Å, hydrogen-bonded; counted from a metastable form of the clean slab; its class is unchecked against measurements", "r²SCAN+rVV10": -0.61, "rev-vdW-DF2": -0.54, "RPBE-D3": -0.53, "HSE06-D3": -0.57, "ωB97M-V": -0.54}, {"member": "PH3", "note": "0.9 per nm²; no bond to the surface; counted from a metastable form of the clean slab; its class is unchecked against measurements", "r²SCAN+rVV10": -0.34, "rev-vdW-DF2": -0.32, "RPBE-D3": -0.35, "HSE06-D3": -0.43, "ωB97M-V": -0.37}, {"member": "AsH3", "note": "0.9 per nm²; no bond to the surface; counted from a metastable form of the clean slab; its class is unchecked against measurements", "r²SCAN+rVV10": -0.36, "rev-vdW-DF2": -0.33, "RPBE-D3": -0.38, "HSE06-D3": -0.49, "ωB97M-V": -0.39}], "agreement": {"margin": 0.05, "all methods": {"on_each_member's_sign": {"agree": 3, "disagree": 0}, "on_each_pair's_order": {"agree": 2, "disagree": 0, "too_close_to_tell": 1}}, "rev-vdW-DF2 against r²SCAN+rVV10": {"on_each_member's_sign": {"agree": 3, "disagree": 0}, "on_each_pair's_order": {"agree": 2, "disagree": 0, "too_close_to_tell": 1}, "mean_difference": 0.04, "mean_absolute_difference_as_percent_of_the_mean_size": 9.2, "mean_absolute_difference_in_changes_between_members_as_percent_of_their_mean_size": 18.5}, "RPBE-D3 against r²SCAN+rVV10": {"on_each_member's_sign": {"agree": 3, "disagree": 0}, "on_each_pair's_order": {"agree": 2, "disagree": 0, "too_close_to_tell": 1}, "mean_difference": 0.0167, "mean_absolute_difference_as_percent_of_the_mean_size": 8.4, "mean_absolute_difference_in_changes_between_members_as_percent_of_their_mean_size": 37.0}, "HSE06-D3 against r²SCAN+rVV10": {"on_each_member's_sign": {"agree": 3, "disagree": 0}, "on_each_pair's_order": {"agree": 2, "disagree": 0, "too_close_to_tell": 1}, "mean_difference": -0.06, "mean_absolute_difference_as_percent_of_the_mean_size": 19.8, "mean_absolute_difference_in_changes_between_members_as_percent_of_their_mean_size": 63.0}, "ωB97M-V against r²SCAN+rVV10": {"on_each_member's_sign": {"agree": 3, "disagree": 0}, "on_each_pair's_order": {"agree": 2, "disagree": 0, "too_close_to_tell": 1}, "mean_difference": 0.00333, "mean_absolute_difference_as_percent_of_the_mean_size": 9.9, "mean_absolute_difference_in_changes_between_members_as_percent_of_their_mean_size": 37.0}}}]}